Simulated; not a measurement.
{"property": "energy of slip along a plane", "host": "SiC", "host_structure": "4H", "slip": "slip by 1/3[-1 1 0 0] on (0 0 0 1), in the glide set", "condition": "10×10²⁰ free holes per cm³", "series": ["The slip by 1/3[-1 1 0 0] on (0 0 0 1), in the glide set in 4H-SiC, by free carriers"], "definition": "It's the generalised stacking-fault energy: the excess over the perfect crystal, for each unit of area, as the crystal above a plane slips on that below. Its highest value is the unstable fault energy, and isn't a dislocation's Peierls barrier. On the straight path the atoms and the cell relax only along the normal. No atom relaxes along the vector, and the plane keeps its smallest cell, so a lower route may exist. Where the plane has unlike gaps between its layers of atoms, the curve is for one of them, which the structure shows. The carriers have a uniform background of opposite charge in place of dopants, in the neutral crystal's lattice. The smearing weakens their binding, and a deep level can draw only on the carriers of this short cell.", "method": "r²SCAN, with plane waves and PAW, in a leaning periodic cell of 16 atoms with no vacuum, and one slip plane in its 20 Å. The learned potential PET-MAD mapped 77 shifts, up to 0.6 Å to either side of the straight path, in the unstrained neutral crystal. It found no route over 4% lower, and r²SCAN's top fell by under 2% when it was shaken and freed sideways. The plane waves faded out smoothly about a cutoff of 390 eV, with Gaussian smearing of 0.1 eV, and energies are taken to zero width. It was relaxed on 12×12×1 k-points, and its energy is on 26×26×2. The DFT code's search for lower electronic states ran on each final structure, and included magnetic ones. HSE06, PBEsol and LDA repeated the highest points and the end as single points on r²SCAN's structures, at 390, 390 and 390 eV. The structures were scaled by 1.000 for PBEsol and 0.994 for LDA, which brings the pure host to that functional's own volume. HSE06 took the coarser mesh, and its energies add r²SCAN's change from that to the finer one. There is no spin–orbit coupling, and no vibration or temperature. Neighbours are listed out to 2.30 Å, or to 1.22 times the nearest one's distance if that is more.", "known_errors": "The energy of slip hasn't been checked against measurements. Cells half as long again moved six curves' tops by 0.3% on average. A search on a wider grid, with about four times the points, found no lower unbroken path for any of 20 curves drawn at random. The effect of strain or of carriers hasn't been checked against measurements.", "geometry_r2SCAN": {"vector_in_the_printed_cells_ang": [0.0, -1.777, 0.0], "its_length_ang": 1.777, "gap_between_the_atomic_planes_ang": 0.626}, "straight_path": {"highest_energy_mJ_per_m2": {"r2SCAN": 2601, "HSE06": 2595, "PBEsol": 2519, "LDA": 2605}, "agreement": "The methods agree on the sign. They span 86, or 3% of their mean size.", "its_share_of_the_vector": 0.5, "steepest_slope_r2SCAN_GPa": 45.42, "curve_r2SCAN": {"share_of_the_vector": [0.1, 0.2, 0.3, 0.4, 0.5, 0.6, 0.7, 0.8, 0.9, 1.0], "energy_mJ_per_m2": [401, 1175, 1912, 2421, 2601, 2418, 1912, 1184, 416, 13.1], "restoring_stress_GPa": [38.63, 45.14, 36.48, 20.02, -0.13, -20.05, -36.05, -44.76, -38.55, 0.0], "expansion_along_the_normal_ang": [0.02, 0.06, 0.09, 0.11, 0.12, 0.12, 0.09, 0.06, 0.02, 0.0], "shortest_distance_across_the_plane_ang": ["C–Si 1.82", "C–Si 1.79", "C–Si 1.77", "C–Si 1.75", "C–Si 1.75", "C–Si 1.75", "C–Si 1.77", "C–Si 1.79", "C–Si 1.82", "C–Si 1.89"]}, "at_the_highest_point_r2SCAN": {"on_the_coarser_mesh_mJ_per_m2": 2614, "nearest_inequivalent_atoms": [{"element": "C", "height_ang": -2.91, "neighbours_ang": "3 Si at 1.879, 1 Si at 1.897", "bader_charge_e": -2.88}, {"element": "Si", "height_ang": -2.29, "neighbours_ang": "4 C at 1.878", "bader_charge_e": 2.91}, {"element": "C", "height_ang": -0.42, "neighbours_ang": "2 Si at 1.752, 1 Si at 1.876", "bader_charge_e": -2.71}, {"element": "Si", "height_ang": 0.42, "neighbours_ang": "2 C at 1.752, 1 C at 1.849", "bader_charge_e": 2.8}, {"element": "C", "height_ang": 2.27, "neighbours_ang": "1 Si at 1.849, 3 Si at 1.891", "bader_charge_e": -2.91}, {"element": "Si", "height_ang": 2.91, "neighbours_ang": "1 C at 1.873, 3 C at 1.891", "bader_charge_e": 2.9}], "cell_ang": [[3.078, 0.0, 0.0], [1.539, 2.665, 0.0], [0.0, -0.888, 20.275]], "atoms_ang": ["Si 3.078 0.000 0.325", "C 3.078 0.000 2.209", "Si 1.539 0.888 2.836", "C 1.539 0.888 4.732", "Si 3.078 0.000 5.347", "C 3.078 0.000 7.244", "Si 3.078 1.777 7.855", "C 3.078 1.777 9.732", "Si 1.539 1.777 10.568", "C 1.539 1.777 12.417", "Si 1.539 0.000 13.063", "C 1.539 0.000 14.936", "Si 1.539 1.777 15.577", "C 1.539 1.777 17.448", "Si 3.078 0.888 18.088", "C 3.078 0.888 19.973"]}}, "energy_at_the_straight_path's_end_mJ_per_m2": {"r2SCAN": 13.1, "HSE06": 12.4, "PBEsol": 15.5, "LDA": 15.9}, "perfect_crystal_r2SCAN": {"space_group": "P6_3mc (186)", "unstrained_cell_to_which_the_indices_refer": {"a_ang": 3.078, "b_ang": 3.078, "c_ang": 10.076, "alpha": 90.0, "beta": 90.0, "gamma": 120.0}, "bulk_modulus_at_fixed_shape_and_sites_GPa": 227, "unstrained_gap_eV": 2.61, "atoms": [{"element": "Si", "neighbours_ang": "4 C at 1.885", "bader_charge_e": 2.9}, {"element": "C", "neighbours_ang": "4 Si at 1.886", "bader_charge_e": -2.87}, {"element": "Si", "neighbours_ang": "3 C at 1.886, 1 C at 1.893", "bader_charge_e": 2.89}]}, "run_times": ["r²SCAN relaxation of the perfect crystal, in the DFT code (8 atoms): 12 s on 8 vCPUs (AMD EPYC).", "a search of paths of slip on the learned potential PET-MAD (16 atoms): 25 s on 16 vCPUs (Intel Xeon).", "r²SCAN single points of the perfect crystal, in the DFT code (16 atoms): 26 s on 8 vCPUs (AMD EPYC).", "r²SCAN relaxations and single points along a slip, in the DFT code, 2 runs (16 atoms): 65 to 393 s each on 16 vCPUs (AMD EPYC).", "HSE06 single points on r²SCAN's structures, in the DFT code (16 atoms): 24 s on one H200.", "PBEsol search for the perfect crystal's volume, in the DFT code (8 atoms): 4 s on 8 vCPUs (AMD EPYC).", "PBEsol single points on r²SCAN's structures, in the DFT code (16 atoms): 32 s on 16 vCPUs (AMD EPYC).", "LDA search for the perfect crystal's volume, in the DFT code (8 atoms): 5 s on 8 vCPUs (AMD EPYC).", "LDA single points on r²SCAN's structures, in the DFT code (16 atoms): 31 s on 16 vCPUs (AMD EPYC)."]}